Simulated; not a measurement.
{"reaction": "Zr(N(CH3)2)4 + HCl → Zr(N(CH3)2)3Cl + HN(CH3)2", "what": "Protolysis in the gas: the Cl of HCl takes the place of N(CH3)2 on Zr, and that leaves with its H.", "about": "One reaction of two uncharged molecules in the gas. The first is a precursor for atomic layer or chemical vapour deposition, a fragment of one or the product of its earlier exchanges, and the other a co-reactant, etchant, by-product or radical that it may meet. Such reactions run where doses overlap, and are only analogues of those on a surface. The reaction was listed by rule, so the same pair may react faster in another way, and its molecules may never have been made. Each is taken as a monomer, though some, such as BH3 and many of Al's, dimerise. Formulas show which atoms are joined, and no multiple bonds.", "method": {"program": "PySCF 2.15.1, in Gaussian basis sets with density fitting. Elements beyond Kr have scalar-relativistic core potentials, and lighter ones no relativity.", "search": "The learned potential OrbMol-v2 searched each molecule's shapes, conformers and spins. It sought the path from random guesses with the bonds half made, and by drawing the free molecules together, and followed each saddle down on both sides. Isomers of one complex are taken to interconvert freely.", "structures": "The lowest few forms of each molecule and the lowest path's saddles were relaxed in ωB97X-D3(BJ), in def2-TZVP with def2-SVP on C and H. So were that path's intermediates, and the reactants' complex and the deepest one where the potential binds them by over 34 kJ/mol, in one whole spin. That functional also gave the harmonic vibrations (by finite differences), the dipoles, the Mayer bond orders and the Hirshfeld charges, whose free atoms are spherical, spin-restricted Hartree–Fock ones.", "energies": "Single points on those structures in def2-TZVPD, with no counterpoise correction. ωB97M-V is the main method, and each molecule has the spin that is lowest in it. Open shells are unrestricted, and so is a singlet saddle, pair's complex or molecule with a partly filled d shell, where ωB97X-D3(BJ) finds that lower. Those states were tested for stability only in that functional, from which the others start. The d⁰ molecules of Cr, Ru and Os were tested too, unless a doubt says otherwise, but are taken as open shells only where all four functionals prefer that by 8 kJ/mol or more, since exact exchange favours it. Other singlet molecules are restricted and untested. r²SCAN has no exact exchange, and usually puts barriers too low. Spin–orbit coupling is left out, but for the levels of free O, OH and halogen atoms, which are from separate first-order PBE0 runs in our DFT code.", "thermal_terms": "Ideal gases at 1 bar, of rigid rotors with unscaled harmonic vibrations, each in one conformer. The entropy of modes under about 100 cm⁻¹ is damped by Grimme's formula. All the methods share these terms.", "rates": "Transition-state theory from the free reactants over each saddle, with Eckart's tunnelling. That is in series with their meeting, as hard spheres 5 Å across, and with the products' parting, by detailed balance with such a meeting (or for a single product, with its falling apart at kT/h). They're forward rates, in the limit of high pressure, with any complex in a steady state. An error of 10 kJ/mol changes one eightfold at 300 °C. The shared entropies' error can be tenfold too, and isn't in the spread."}, "known_errors": ["Against measurements on small molecules, ωB97M-V missed three of our five marks. Its reaction enthalpies are off by 7 kJ/mol on average (8%) in 27 cases with no transition metal, which passed, and by 20 (24%) in 14 with one, which missed. Its 16 rates of abstraction are off threefold on average, which passed. Its 12 other rates are off twentyfold, and their changes between like cases by 106%, which missed. The worst are its only two of transition metals: Ti(NMe2)4 with NH3 is ten million times too slow, for no known reason, and Fe(CO)4 with H2, which changes spin, 20,000 times too fast. Its 20 activation energies are off by 7 kJ/mol (42%), which missed. In that order CCSD(T), which lacks that Ti case, is off by 6%, 16%, elevenfold, eightfold and 21%. Four more cases have no calculated rate. Nearly all the rates are of silanes and germanes, and none is of Mo, W, Ru, Rh or Ir, nor of an exchange between centres, a silylation, an addition to an oxo or a transfer of O.", "In 47 random cases with a rate, most of them small, a separate search from other random starts gave one over ten times higher in 1 (2%), by 300,000 times, and over ten times lower in 2.", "DFT refines only the potential's lowest saddle for a stage, unless that fails. "], "molecules": {"Zr(N(CH3)2)4": {"spin": "singlet", "reacting_bonds": ["Zr–N 2.05 Å, order 0.90"], "charges_e": ["Zr +0.67"], "dipole_D": 0.02, "symmetry_number": 2}, "HCl": {"spin": "singlet", "reacting_bonds": ["H–Cl 1.28 Å, order 0.99"], "dipole_D": 1.26, "symmetry_number": 1}, "Zr(N(CH3)2)3Cl": {"spin": "singlet", "reacting_bonds": ["Zr–Cl 2.42 Å, order 0.97"], "charges_e": ["Zr +0.62"], "dipole_D": 3.39, "symmetry_number": 3}, "HN(CH3)2": {"spin": "singlet", "reacting_bonds": ["H–N 1.01 Å, order 0.98"], "dipole_D": 1.07, "symmetry_number": 1}}, "reaction_enthalpy_at_298_K_kJ_mol": {"ωB97M-V": -119.8, "PW6B95-D3(BJ)": -123.2, "PBE0-D3(BJ)": -120.4, "r²SCAN-D4": -122.4, "range": "3.4 kJ/mol, 3% of their mean size", "signs": "agree"}, "of_which_zero_point_kJ_mol": 18.1, "reaction_entropy_at_298_K_J_mol_K": 16.3, "ωB97M-V_reaction_free_energy_at_1_bar_kJ_mol": {"100 °C": -126.6, "200 °C": -129.0, "300 °C": -131.4, "400 °C": -133.7}, "paths": [{"whole_spin": "singlet", "tries": 76, "path": "The lowest found. A lower one may exist.", "stages": [{"no_barrier": "On the potential the free reactants can fall together into the products' complex with no barrier. ωB97X-D3(BJ) single points at 20 places on that approach, from +8 to -197 kJ/mol over those molecules in their lowest spins, show none over 4 kJ/mol, though one between two of them wouldn't show, and that functional and basis tend to bind more than ωB97M-V does."}], "lowest_complexes_found": [{"what": "the products' complex", "enthalpy_over_the_free_reactants_at_298_K_kJ_mol": {"ωB97M-V": -184.7, "PW6B95-D3(BJ)": -182.3, "PBE0-D3(BJ)": -178.8, "r²SCAN-D4": -178.7, "range": "6.0 kJ/mol, 3% of their mean size", "signs": "agree"}, "entropy_at_298_K_J_mol_K": -155.7, "parting": ["Zr–N 2.52 Å, order 0.26", "H–Cl 3.03 Å, order 0.00"], "forming": ["Zr–Cl 2.45 Å, order 0.93", "H–N 1.02 Å, order 0.94"], "charge_on_the_first_reactants_atoms_e": 0.17}]}], "rates": {"no_saddle": "The methods enter only by the reaction's free energy, so their agreement says nothing of the rate's error.", "°C": [100, 200, 300, 400], "log10_rate_constant_cm3_per_molecule_and_s": {"hard spheres": [-9.4, -9.4, -9.3, -9.3]}, "ωB97M-V_log10_chance_per_collision": [0.0, 0.0, 0.0, 0.0], "ωB97M-V_limited_at_300_°C_by": "the reactants' meeting, so this is only a ceiling, and the need to line up can make the real rate far lower"}, "run_times": ["search over shapes, conformers and spins, with the learned potential OrbMol-v2, 2 runs (29 to 37 atoms): 122 to 177 s each on 16 vCPUs (AMD EPYC).", "ωB97X-D3(BJ) relaxations and vibrations, and single points in four functionals, in PySCF, 2 runs (29 to 37 atoms): 2,908 to 5,723 s each on 16 vCPUs (AMD EPYC).", "search over shapes, conformers and spins, with the learned potential OrbMol-v2, 2 runs (2 to 10 atoms): 10 to 25 s each on 4 vCPUs (AMD EPYC).", "ωB97X-D3(BJ) relaxations and vibrations, and single points in four functionals, in PySCF, 2 runs (2 to 10 atoms): 8 to 95 s each on 4 vCPUs (AMD EPYC).", "search for a reaction's path, with the learned potential OrbMol-v2 (39 atoms): 3,301 s on 16 vCPUs (AMD EPYC).", "ωB97X-D3(BJ) single points along a path, in PySCF (39 atoms): 836 s on 32 vCPUs (AMD EPYC).", "ωB97X-D3(BJ) relaxation of a complex, its vibrations, and single points in four functionals, in PySCF (39 atoms): 6,383 s on 32 vCPUs (AMD EPYC)."]}